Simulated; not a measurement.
{"material": "amorphous Ge₁₃Ga₉Te₇₈", "family": "chalcogenide glasses", "design": {"Ge": 13, "As": 0, "Sb": 0, "Si": 0, "Ga": 9, "chalcogens": {"Te": 100}}, "nominal_atomic_percent": {"Ge": 13, "Ga": 9, "Te": 78.0}, "method": "One small cell of this glass, which a learned potential quenched from the melt. r²SCAN-D3 in the DFT code relaxed the atoms without spin, in a cell whose volume the potential had set, and HSE06 was run on the result. A gap lies between a cell's highest filled and lowest empty levels at Γ. The gap without tail states leaves about four orbitals per hundred atoms out of each band. The formation energy is from the elements' crystals, with no correction. The quench is many orders of magnitude faster than any real melt's, and the glass has no hydrogen or pores, so a deposited film may be denser or lighter. This composition may crystallise or unmix when it is really melted. In tests r²SCAN-D3 lowered the potential's resting cells by 20 to 75 meV/atom, so the potential's structures are approximate.", "check_against_measurements": "None of these values has been checked against measurements.", "atoms_in_the_cell": {"Ga": 8, "Ge": 10, "Te": 63}, "shows_crystalline_order": false, "formation_energy_ev_per_atom": -0.019, "r2scan_gap_ev": 0.222, "r2scan_gap_without_tail_states_ev": 0.936, "hse06_gap_ev": 0.345, "hse06_gap_without_tail_states_ev": 1.254, "relaxation": {"converged": true, "steps": 21, "energy_change_ev": -2.363, "largest_force_left_ev_per_angstrom": 0.039}, "structure_from_the_learned_potential": {"cubic_cell_side_angstrom": 14.202, "positions_angstrom": {"Ga": [[6.679, 6.697, 13.678], [2.685, 8.519, 8.12], [4.272, 12.188, 3.247], [0.84, 5.602, 12.815], [6.717, 0.351, 10.397], [4.326, 13.161, 7.579], [7.988, 4.05, 11.021], [4.664, 2.868, 9.578]], "Ge": [[9.295, 4.743, 1.475], [11.623, 4.714, 10.387], [0.12, 6.962, 6.26], [10.398, 1.615, 8.737], [9.408, 12.208, 9.061], [10.755, 6.724, 4.792], [3.68, 1.546, 4.358], [10.794, 12.269, 0.531], [3.575, 8.019, 11.882], [11.044, 6.65, 13.244]], "Te": [[12.721, 2.584, 9.436], [0.898, 7.628, 0.298], [12.186, 0.19, 14.043], [4.782, 4.799, 5.902], [2.048, 12.306, 0.293], [5.978, 11.139, 7.154], [8.298, 12.752, 6.771], [11.944, 12.299, 8.471], [10.052, 6.02, 8.734], [2.556, 3.12, 6.121], [10.19, 3.981, 12.522], [9.35, 0.098, 10.765], [10.785, 8.666, 10.202], [2.572, 10.449, 2.26], [1.993, 1.765, 12.514], [4.976, 8.628, 13.987], [2.84, 2.496, 2.036], [7.141, 6.5, 11.15], [8.407, 10.03, 10.086], [13.823, 1.347, 6.108], [3.121, 12.697, 9.875], [13.831, 13.425, 12.058], [3.958, 5.02, 2.259], [12.121, 5.511, 1.344], [11.854, 7.911, 2.753], [1.534, 6.181, 8.294], [1.342, 9.293, 12.341], [9.868, 8.734, 6.24], [9.963, 2.596, 4.804], [4.696, 8.904, 9.714], [2.907, 13.321, 5.27], [13.804, 0.744, 3.428], [2.107, 2.423, 9.834], [6.009, 2.46, 11.867], [6.321, 1.609, 4.41], [8.425, 12.478, 13.6], [10.525, 12.187, 3.142], [11.098, 0.161, 6.498], [7.157, 0.914, 1.893], [3.252, 5.444, 11.856], [5.209, 5.256, 8.581], [7.354, 10.659, 1.234], [13.167, 9.24, 6.841], [7.232, 7.789, 6.449], [4.407, 13.717, 1.072], [1.747, 7.327, 4.253], [11.999, 10.046, 14.039], [8.515, 3.509, 8.377], [0.882, 10.371, 8.541], [14.136, 3.301, 13.624], [8.904, 7.472, 0.616], [6.669, 11.362, 3.844], [5.412, 12.541, 11.394], [9.963, 1.828, 2.139], [13.235, 12.239, 3.542], [12.247, 11.059, 11.411], [8.586, 5.208, 4.152], [6.966, 7.61, 3.709], [5.905, 1.111, 7.962], [3.527, 8.912, 5.641], [6.231, 4.445, 0.762], [13.369, 6.569, 10.994], [12.568, 5.105, 5.763]]}}, "structure_relaxed_by_dft": {"cubic_cell_side_angstrom": 14.202, "positions_angstrom": {"Ga": [[6.645, 6.611, 13.535], [2.584, 8.455, 7.976], [4.163, 12.222, 3.252], [0.858, 5.645, 12.879], [6.585, 0.256, 10.324], [4.242, 13.136, 7.585], [8.06, 4.022, 10.97], [4.542, 2.831, 9.605]], "Ge": [[9.116, 4.853, 1.424], [11.593, 4.72, 10.383], [0.156, 6.576, 6.162], [10.245, 1.54, 8.745], [9.315, 11.964, 8.784], [10.846, 6.736, 4.77], [3.512, 1.701, 4.417], [11.018, 12.3, 0.814], [3.554, 8.06, 11.803], [11.083, 6.523, 13.311]], "Te": [[12.548, 2.425, 9.579], [0.854, 7.648, 0.337], [12.209, 0.342, 0.035], [5.164, 4.74, 6.032], [2.949, 11.664, 14.126], [5.757, 11.095, 7.031], [8.095, 12.63, 6.567], [11.81, 12.105, 8.178], [10.362, 6.383, 8.706], [2.51, 3.123, 6.366], [10.228, 3.919, 12.574], [9.226, 14.039, 10.551], [10.743, 8.544, 10.523], [2.543, 10.358, 2.374], [2.303, 1.928, 12.868], [4.98, 8.556, 13.917], [2.407, 2.994, 2.329], [7.147, 6.422, 10.984], [8.358, 9.891, 10.07], [14.152, 1.702, 6.14], [2.911, 12.629, 9.82], [13.983, 13.5, 12.405], [4.119, 5.151, 2.48], [12.057, 5.382, 1.514], [11.954, 7.888, 2.717], [1.522, 6.024, 8.358], [1.295, 9.288, 12.377], [10.185, 8.764, 6.324], [9.728, 2.574, 5.041], [4.59, 8.919, 9.578], [2.872, 13.426, 5.249], [13.747, 1.066, 3.462], [2.038, 2.287, 10.103], [6.12, 2.391, 11.816], [6.155, 2.093, 4.484], [8.66, 13.035, 14.109], [11.139, 11.755, 3.406], [10.829, 0.181, 6.536], [6.892, 1.037, 1.956], [3.222, 5.491, 11.793], [4.898, 5.332, 8.679], [7.071, 10.988, 0.859], [13.591, 9.122, 6.111], [7.436, 8.112, 6.362], [4.081, 13.895, 1.216], [1.857, 6.797, 4.17], [12.07, 10.232, 13.88], [8.605, 3.502, 8.378], [0.576, 10.057, 8.431], [0.082, 3.328, 13.714], [8.849, 7.439, 0.515], [6.607, 11.31, 3.603], [5.287, 12.382, 11.211], [9.693, 1.45, 2.581], [13.784, 12.477, 3.387], [12.272, 11.558, 11.424], [8.537, 5.528, 4.076], [7.289, 8.056, 3.615], [5.761, 1.089, 7.964], [3.467, 8.693, 5.456], [6.148, 4.38, 0.684], [13.402, 6.495, 10.981], [12.479, 4.813, 5.575]]}}, "run_times": ["a learned potential's quench at 0.5 K/ps in LAMMPS, 4 melts to a run, 4 runs (400 atoms): 4,289 to 4,392 s each on 4 vCPUs (Intel Xeon).", "a learned potential's quench of 6 small cells in LAMMPS (81 atoms): 210 s on 4 vCPUs (AMD EPYC).", "r²SCAN-D3 relaxation, 6 runs (79 to 81 atoms): 322 to 779 s each on 16 vCPUs (AMD EPYC, Intel Xeon).", "r²SCAN-D3 single point, 6 runs (79 to 81 atoms): 10 to 23 s each on 16 vCPUs (AMD EPYC, Intel Xeon).", "HSE06 single point, 6 runs (79 to 81 atoms): 27 to 74 s each on 16 vCPUs (AMD EPYC, Intel Xeon)."]}